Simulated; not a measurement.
{"title": "Ordered monolayers of R–SO₃H (R = phenyl) on bare NiAl(110)", "method": "Plane-wave PAW DFT in VASP 6.6.1, at 0 K with no vibrations. rev-vdW-DF2 relaxed the structures, and r²SCAN+rVV10, optB88-vdW and BEEF-vdW are single points on those. The three vdW-DFs use VASP's recommended PAW datasets at 500 eV, and r²SCAN+rVV10 harder ones at 600 eV. The single points have real-space projectors, a dipole correction and on a metal a finer mesh of k-points than the relaxations. Smearing is Gaussian, of 0.15 eV on a metal and otherwise 0.03, and energies are extrapolated to none. At each density, rigid molecules with extended chains were packed from random starts, the learned potential PET-MAD-S with D3 relaxed and varied the best of those, and DFT relaxed the lowest few. The free molecule is the lowest of up to four conformers, with its chain extended. A further search started with a ring lying flat on the face, and kept only layers whose every molecule is bound to it.", "known_errors": "This kind of calculation missed our marks against measured monolayers, each of which was compared at its measured density, or else at the one with the lowest energy per molecule. For 33 layers the change of work function was off by 0.5 to 0.6 eV (69 to 87%, by the functional), mostly too negative, which is about as poor as guessing one value. Only 8 of those were measured from a clean face, and there rev-vdW-DF2 was off by 0.4 eV (56%). The tilts of 22 were off by 23° (109%), mostly too large. The thicknesses of 13 were off by 18%, and the densities of 18 by 19%, both mostly too small. The energies are unchecked. A second, harder search of 55 random layers found a packing over 0.1 eV lower for 3 of them, by up to 0.3 eV (16%). It moved their changes of work function, which depend strongly on the packing, by about 0.14 eV (12%) on average, and by up to 1.6 eV. Finer k-points moved 16 layers' energies by at most 0.02 eV (0.3% on average). The layer is a perfect crystal with at most three molecules in its cell, on a flat face. So small a cell can space the heads unevenly, which overstates a layer's crowding. A real layer has disordered chains, domains and pinholes, and may rebuild the face, as thiolates do on Cu, Ag and Au by binding adatoms. The search started from the stated form of the head, with acidic protons free to move, so another form may be lower. No barrier to forming the layer, or to its falling apart, was calculated. The energies leave out the entropy that a gas loses on binding, and any solvent, so they don't by themselves say which density forms. ", "face": {"name": "bare NiAl(110)", "made": "The slab was cut from the bulk crystal, with 4 atomic layers. The lowest 2 are held at the bulk's places. It keeps the lattice constants of r²SCAN+rVV10, and was relaxed again in each layer's own cell."}, "molecule": {"formula": "C₆H₆O₃S", "smiles": "OS(=O)(=O)c1ccccc1", "R": "phenyl"}, "equation": "R–SO₃H → RSO₃* + ½ H₂", "notation": "* marks what is on the face, and a negative energy is downhill from the clean face and the gas. A tilt is from the face's normal, and the thickness runs from the clean face's highest atom to each molecule's highest, both other than H, and is averaged over the cell's molecules. The change of work function is that of the vacuum level over the face, against that under the slab.", "layers": [{"molecules_per_nm²": 4.33, "area_per_molecule_Å²": 23.1, "molecules_in_the_cell": 2, "k_points": "7×5", "energy_of_the_equation_per_molecule_eV": {"rev-vdW-DF2": -1.79, "r²SCAN+rVV10": -1.89, "optB88-vdW": -2.08, "BEEF-vdW": -1.45}, "energy_per_area_in_rev-vdW-DF2_eV_per_nm²": -7.8, "change_of_work_function_eV": {"rev-vdW-DF2": -2.69, "r²SCAN+rVV10": -2.87, "optB88-vdW": -2.67, "BEEF-vdW": -2.59}, "work_function_of_the_clean_slab_eV": {"rev-vdW-DF2": 4.92, "r²SCAN+rVV10": 4.86, "optB88-vdW": 4.88, "BEEF-vdW": 4.89}, "tilt_of_each_tail_degrees": [21, 10], "thickness_Å": 6.9, "each_molecule's_bonds_to_the_face_Å": ["O–Al 1.94, O–Al 1.99", "O–Al 1.97, O–Al 2.06, O–Ni 2.17"], "packings_relaxed_with_the_potential": 80, "DFT's_other_packings_above_it_eV_per_molecule": [0.05, 0.09]}, {"molecules_per_nm²": 3.46, "area_per_molecule_Å²": 28.9, "molecules_in_the_cell": 2, "k_points": "4×8", "energy_of_the_equation_per_molecule_eV": {"rev-vdW-DF2": -2.03, "r²SCAN+rVV10": -2.07, "optB88-vdW": -2.35, "BEEF-vdW": -1.75}, "energy_per_area_in_rev-vdW-DF2_eV_per_nm²": -7.0, "change_of_work_function_eV": {"rev-vdW-DF2": -1.29, "r²SCAN+rVV10": -1.38, "optB88-vdW": -1.25, "BEEF-vdW": -1.2}, "work_function_of_the_clean_slab_eV": {"rev-vdW-DF2": 4.91, "r²SCAN+rVV10": 4.88, "optB88-vdW": 4.89, "BEEF-vdW": 4.91}, "tilt_of_each_tail_degrees": [59, 45], "thickness_Å": 6.1, "each_molecule's_bonds_to_the_face_Å": ["O–Al 1.90, O–Al 1.94", "O–Al 1.90, O–Al 1.94"], "packings_relaxed_with_the_potential": 80, "DFT's_other_packings_above_it_eV_per_molecule": [0.18]}], "between_the_densities": {"molecules_per_nm²_with_the_lowest_energy_per_molecule": {"rev-vdW-DF2": 3.46, "r²SCAN+rVV10": 3.46, "optB88-vdW": 3.46, "BEEF-vdW": 3.46}, "one_density_is_within_0.05_eV_of_the_lowest_in_every_method": true, "energy_of_each_added_molecule_eV": {"from 3.46 to 4.33 per nm²": {"rev-vdW-DF2": -0.8, "r²SCAN+rVV10": -1.2, "optB88-vdW": -1.0, "BEEF-vdW": -0.3}}, "note": "An added molecule's energy is a small difference between two layers, which magnifies their errors several times."}, "structure_of_one_layer": {"molecules_per_nm²": 4.33, "cell_Å": [[5.715, 0.0, 0.0], [0.0, 8.082, 0.0], [0.0, 0.0, 30.0]], "atoms_Å": ["Ni 2.86 6.06 1.00 held", "Al 4.29 0.00 1.00 held", "Ni 2.86 0.00 3.02 held", "Al 4.29 2.02 3.02 held", "Ni 2.86 2.00 5.08", "Al 4.28 4.04 5.00", "Ni 2.84 4.03 6.86", "Al 4.35 5.99 7.24", "Ni 2.86 2.02 1.00 held", "Al 4.29 4.04 1.00 held", "Ni 2.86 4.04 3.02 held", "Al 4.29 6.06 3.02 held", "Ni 2.85 6.07 5.14", "Al 4.26 -0.00 5.06", "Ni 2.86 0.01 7.05", "Al 4.28 2.08 7.30", "Ni 0.00 6.06 1.00 held", "Al 1.43 0.00 1.00 held", "Ni 0.00 0.00 3.02 held", "Al 1.43 2.02 3.02 held", "Ni -0.00 2.01 5.08", "Al 1.43 4.04 4.98", "Ni 0.02 4.04 6.84", "Al 1.38 6.01 7.30", "Ni 0.00 2.02 1.00 held", "Al 1.43 4.04 1.00 held", "Ni 0.00 4.04 3.02 held", "Al 1.43 6.06 3.02 held", "Ni 0.00 6.08 5.01", "Al 1.45 -0.00 5.07", "Ni -0.00 -0.00 6.91", "Al 1.43 2.06 7.27", "O 1.23 2.17 9.20", "S 0.00 1.74 9.94", "O -1.22 2.30 9.26", "O -0.08 0.32 10.20", "C 0.16 2.54 11.51", "C -0.79 2.22 12.49", "C -0.59 2.70 13.79", "C 0.54 3.47 14.09", "C 1.46 3.79 13.10", "C 1.28 3.33 11.79", "H -1.65 1.60 12.25", "H -1.32 2.46 14.57", "H 0.69 3.82 15.11", "H 2.34 4.40 13.33", "H 2.00 3.55 11.00", "O 4.13 5.94 9.20", "S 2.93 6.69 9.70", "O 2.89 8.07 9.23", "O 1.68 5.95 9.33", "C 3.09 6.72 11.46", "C 4.27 6.24 12.05", "C 4.43 6.41 13.43", "C 3.44 7.04 14.19", "C 2.27 7.51 13.57", "C 2.09 7.35 12.20", "H 5.04 5.77 11.44", "H 5.34 6.04 13.90", "H 3.58 7.18 15.26", "H 1.50 8.01 14.16", "H 1.19 7.71 11.70"]}, "run_times": ["rev-vdW-DF2 relaxation of a molecule in VASP, with the learned potential PET-MAD-S choosing the steps (16 atoms): 421 s on 32 vCPUs (Intel Xeon).", "single points of a molecule in VASP, in rev-vdW-DF2, optB88-vdW, BEEF-vdW (16 atoms): 269 s on 32 vCPUs (AMD EPYC).", "single points of a molecule in VASP, in r²SCAN+rVV10 (16 atoms): 225 s on 32 vCPUs (AMD EPYC).", "rev-vdW-DF2 relaxation of a molecule in VASP, with the learned potential PET-MAD-S choosing the steps (2 atoms): 160 s on 8 vCPUs (AMD EPYC).", "single points of a molecule in VASP, in rev-vdW-DF2, optB88-vdW, BEEF-vdW (2 atoms): 206 s on 8 vCPUs (AMD EPYC).", "single points of a molecule in VASP, in r²SCAN+rVV10 (2 atoms): 183 s on 8 vCPUs (AMD EPYC).", "search over packings with the learned potential PET-MAD-S and D3, 4 runs (62 to 70 atoms): 192 to 866 s each on 32 vCPUs (AMD EPYC, Intel Xeon).", "rev-vdW-DF2 relaxation in VASP, with the learned potential PET-MAD-S choosing the steps, 6 runs (62 to 70 atoms): 1,533 to 4,361 s each on 32 vCPUs (AMD EPYC, Intel Xeon).", "rev-vdW-DF2 relaxation in VASP, with the learned potential PET-MAD-S choosing the steps, 7 runs (32 to 40 atoms): 637 to 1,128 s each on 16 vCPUs (AMD EPYC, Intel Xeon).", "single points in VASP, in rev-vdW-DF2, optB88-vdW, BEEF-vdW, 5 runs (62 to 70 atoms): 1,443 to 4,304 s each on 32 vCPUs (AMD EPYC, Intel Xeon).", "single points in VASP, in rev-vdW-DF2, optB88-vdW, BEEF-vdW, 5 runs (32 to 40 atoms): 1,207 to 2,716 s each on 16 vCPUs (AMD EPYC, Intel Xeon).", "single points in VASP, in r²SCAN+rVV10, 4 runs (32 to 70 atoms): 4,674 to 7,578 s each on 32 vCPUs (AMD EPYC, Intel Xeon).", "single points in VASP, in rev-vdW-DF2, with spin, 2 runs (62 to 70 atoms): 470 to 514 s each on 32 vCPUs (Intel Xeon)."]}